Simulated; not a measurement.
{"series": "Adsorption of HF on H-ended Si", "what_changes": "the face", "about": "These values are gathered from the members' own records, and the series may have further members that aren't given here. A pair of members is compared in the methods that have both. The methods disagree on it if two put it in opposite orders, each by more than any stated margin, and it's otherwise too close to tell if one is within that margin. Signs are counted likewise. A percentage is null where the mean size is within the margin. Agreement between methods doesn't show that they're right.", "quantities": [{"quantity": "adsorption energy, in eV", "methods_and_checks": ["Plane-wave PAW DFT, with one adsorbate in a periodic slab's cell. A learned potential proposed the poses, r²SCAN+rVV10 relaxed the best, and the other functionals took its lowest structure, which they relaxed again on metals and left as it was elsewhere, so another form may be lower in them. Each value is for the lowest structure found in which the adsorbate stays whole, counted from the clean slab and the free adsorbate, and is negative for binding. A member that reacted in every start, or in effect in its lowest structure, is missing. Reactions weren't searched for and no barrier was calculated, so a member with no remark on a lower product may be only metastable too. Members can also differ in their cell, as each one's coverage shows, and unlike surfaces in their slab's thickness and in how fully they're ended."], "members": [{"member": "Si(100)-(2×1), with one H on each dimer atom", "note": "0.8 per nm²; no bond to the surface; its class is unchecked against measurements", "r²SCAN+rVV10": -0.23, "rev-vdW-DF2": -0.19, "RPBE-D3": -0.15, "HSE06-D3": -0.18, "ωB97M-V": -0.21}, {"member": "Si(110), with one H on each top Si atom", "note": "0.8 per nm²; no bond to the surface; its class is unchecked against measurements", "r²SCAN+rVV10": -0.15, "rev-vdW-DF2": -0.13, "RPBE-D3": -0.12, "HSE06-D3": -0.13, "ωB97M-V": -0.12}, {"member": "Si(111), with one H on each top Si atom", "note": "0.9 per nm²; no bond to the surface; its class is unchecked against measurements", "r²SCAN+rVV10": -0.14, "rev-vdW-DF2": -0.13, "RPBE-D3": -0.11, "HSE06-D3": -0.13, "ωB97M-V": -0.11}], "agreement": {"margin": 0.05, "all methods": {"on_each_member's_sign": {"agree": 3, "disagree": 0}, "on_each_pair's_order": {"agree": 0, "disagree": 0, "too_close_to_tell": 3}}, "rev-vdW-DF2 against r²SCAN+rVV10": {"on_each_member's_sign": {"agree": 3, "disagree": 0}, "on_each_pair's_order": {"agree": 2, "disagree": 0, "too_close_to_tell": 1}, "mean_difference": 0.0233, "mean_absolute_difference_as_percent_of_the_mean_size": 13.5, "mean_absolute_difference_in_changes_between_members_as_percent_of_their_mean_size": 33.3}, "RPBE-D3 against r²SCAN+rVV10": {"on_each_member's_sign": {"agree": 3, "disagree": 0}, "on_each_pair's_order": {"agree": 0, "disagree": 0, "too_close_to_tell": 3}, "mean_difference": 0.0467, "mean_absolute_difference_as_percent_of_the_mean_size": 26.9, "mean_absolute_difference_in_changes_between_members_as_percent_of_their_mean_size": 55.6}, "HSE06-D3 against r²SCAN+rVV10": {"on_each_member's_sign": {"agree": 3, "disagree": 0}, "on_each_pair's_order": {"agree": 0, "disagree": 0, "too_close_to_tell": 3}, "mean_difference": 0.0267, "mean_absolute_difference_as_percent_of_the_mean_size": 15.4, "mean_absolute_difference_in_changes_between_members_as_percent_of_their_mean_size": 44.4}, "ωB97M-V against r²SCAN+rVV10": {"on_each_member's_sign": {"agree": 3, "disagree": 0}, "on_each_pair's_order": {"agree": 2, "disagree": 0, "too_close_to_tell": 1}, "mean_difference": 0.0267, "mean_absolute_difference_as_percent_of_the_mean_size": 15.4, "mean_absolute_difference_in_changes_between_members_as_percent_of_their_mean_size": 11.1}}}]}